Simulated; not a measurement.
{"material": "Cmc2₁ Ag₂GeS₃(100) on I4₁/a HfGeO₄(112)", "family": "junctions of semiconductors and insulators", "design": {"substrate": "HfGeO4", "film": "Ag2GeS3", "fit": 1}, "method": "One abrupt interface between two stoichiometric slabs in vacuum, at 0 K, with the film strained to the substrate. Indices are on the axes of each space group's standard setting. Each crystal was relaxed beforehand in r²SCAN+rVV10 in VASP. The learned potential PET-MAD ranked its faces and endings, and with D3 chose the arrangement, and but for magnetic metals and some other magnets set the film's thinning and inner displacements and each slab's far face, which DFT holds as they are. r²SCAN+rVV10 in our DFT code (PAW, 480 eV, dipole correction) relaxed up to 6 Å on each side of the interface, and the same atoms of each slab alone, for up to three pairs of endings. The values are those of the pair with the highest work of separation less the cost of its two cuts, which is the potential's less what the bare slabs gain in DFT. Band edges are those of the unstrained bulk crystals in HSE06, plus any spin–orbit shift from r²SCAN in VASP, lined up by the atoms' potentials in each slab's middle, and followed to the interface along any field there.", "check_against_measurements": {"summary": "The valence offsets were compared with published measurements on 103 pairs, whatever face was measured, and the conduction offsets on 40, many of them derived from measured gaps. They were 0.91 and 0.93 eV off (root mean square). Half of the valence offsets were within 0.38 eV, but 19 missed by over 1 eV, and the worst by 3.9 eV. Sorted afterwards, those with a face that is said to be made neutral by a partly filled plane, or with a warning of a field, did no better than predicting no change, and those with a gap of over 6 eV were about 1.2 eV off. The work and the dipole are unchecked. About a fifth of the library was added after this comparison: most of its magnets, ordered alloys and semimetals, every crystal of over 24 atoms, and those with Pr, Nd or a noble gas.", "properties": {"valence offset": {"bar": "missed, with a mean error in a change of 0.92 eV, against a bar of 0.35 and 1.76 for predicting no change", "least_change_taken_as_resolved": "0.95 eV"}, "conduction offset": {"bar": "missed, with a mean error in a change of 0.70 eV, against a bar of 0.35 and 1.42 for predicting no change", "least_change_taken_as_resolved": "0.95 eV"}}}, "known_limit": "Our DFT code often warns that a k-mesh, which is shifted off Γ, lacks the crystal's symmetry. For 107 bulk crystals with that warning, the HSE06 gaps were within 0.1 eV of VASP's. Its effect on the slabs is untested.", "warnings": ["Nothing tests how far the two crystals would react in time, or whether this interface could be grown. Other faces, endings or oxygen contents can give very different values."], "substrate": {"formula": "HfGeO4", "space_group": "I4_1/a", "lattice_lengths_A": [4.846, 4.846, 10.453], "face": "(112)", "cells_in_the_ending": 1, "outer_planes_before_relaxing": "O, O₂ at 0.4 Å, Hf₂Ge₂O at 1.1 Å, O at 1.3 Å", "on_the_relaxed_bare_face": "each element's outermost atom lies at a depth of 0.0 Å for O, 1.0 Å for Ge and 1.0 Å for Hf", "hse06_gap_eV": 6.24, "r2scan_rvv10_gap_without_spin_orbit_coupling_eV": 5.04, "spin_orbit_coupling_included": true, "bare_ionisation_energy_eV": 8.73, "bare_electron_affinity_eV": 2.49}, "film": {"formula": "Ag2GeS3", "space_group": "Cmc2_1", "lattice_lengths_A": [11.71, 6.995, 6.43], "face": "(100)", "cells_in_the_ending": 1, "outer_planes_before_relaxing": "Ag₂S₂, Ge₂S₂ at 1.8 Å", "on_the_relaxed_bare_face": "each element's outermost atom lies at a depth of 0.0 Å for S, 0.6 Å for Ag and 1.9 Å for Ge", "note": "The lattice lengths are the unstrained crystal's, and the bare levels the strained film's.", "hse06_gap_eV": 1.62, "r2scan_rvv10_gap_without_spin_orbit_coupling_eV": 0.92, "spin_orbit_coupling_included": true, "bare_ionisation_energy_eV": 6.06, "bare_electron_affinity_eV": 4.44}, "fit": "1 cell of Ag₂GeS₃(100) on 1 of HfGeO₄(112), with [001] along [11-1], in 42.8 Å² and 132 atoms; the film is strained by −2.0% and −2.8% in the plane and +3.1% along its normal", "values": {"valence_offset_eV": 2.07, "conduction_offset_eV": -2.55, "work_of_separation_J_per_m2": 0.48, "shortest_distance_across_A": 2.26, "interface_dipole_eV": -0.6, "alignment": "straddling (type I), with the lower conduction edge in Ag₂GeS₃ and the higher valence edge in Ag₂GeS₃"}, "standard_errors": {}, "definitions": {"valence_offset_eV": "The film's valence edge less the substrate's.", "conduction_offset_eV": "The film's conduction edge less the substrate's.", "work_of_separation_J_per_m2": "The energy to part the interface into two relaxed slabs, with the film still strained.", "shortest_distance_across_A": "The shortest distance between an atom of the substrate and one of the film.", "interface_dipole_eV": "How far joining raises the film's levels against the substrate's, from where a common vacuum level puts them."}, "search": ["the learned potential PET-MAD, with D3's dispersion, relaxed 32 placings, and has a work of separation of 0.44 J/m² for this one", "HfGeO₄ ends, before relaxing and in one cell of its face, in O, O₂ at 0.4 Å, Hf₂Ge₂O at 1.1 Å, O at 1.3 Å", "Ag₂GeS₃ ends, before relaxing and in one cell of its face, in Ag₂S₂, Ge₂S₂ at 1.8 Å"], "other_endings": [], "bonding": "shortest distance across 2.26 Å (Ag–O, the film's atom first); contacts within 1.17 times their covalent radii and 0.7 Å of both atoms' shortest: Ag–O 4.7 per nm² at 2.26–2.37 Å", "structure": {"cell_A": [[6.249, 0.0, 0.0], [0.0, 6.853, 0.0], [0.0, 0.0, 57.6]], "symbols": "O O O O Hf Hf Ge Ge O O O O O O O O Hf Hf Ge Ge O O O O O O O O Hf Hf Ge Ge O O O O O O O O Hf Hf Ge Ge O O O O O O O O Hf Hf Ge Ge O O O O O O O O Hf Hf Ge Ge O O O O O O O O Hf Hf Ge Ge O O O O S S Ag Ag Ge Ge S S Ag Ag S S S S Ag Ag Ge Ge S S Ag Ag S S S S Ag Ag Ge Ge S S Ag Ag S S S S Ag Ag Ge Ge S S Ag Ag S S", "substrate_atoms": 84, "positions_from_the_learned_potential_A": [[2.7, 5.78, 7.07], [2.47, 1.77, 7.51], [4.71, 3.28, 7.34], [5.19, 0.23, 7.69], [4.27, 5.14, 8.11], [1.33, 6.74, 8.18], [4.27, 1.76, 8.06], [1.38, 3.24, 8.26], [0.43, 4.76, 8.05], [0.53, 1.87, 8.92], [2.75, 3.93, 9.08], [3.03, 6.62, 9.34], [4.4, 2.03, 9.85], [4.7, 4.81, 10.22], [0.51, 6.57, 10.2], [0.87, 3.6, 10.83], [6.18, 1.69, 10.99], [3.12, 3.42, 11.06], [6.22, 5.1, 11.04], [3.1, 0.02, 11.07], [2.16, 1.51, 11.24], [2.57, 5.35, 11.79], [4.66, 0.34, 11.83], [4.88, 3.1, 12.16], [0.09, 5.47, 12.77], [0.31, 1.39, 13.11], [2.4, 3.23, 13.15], [2.76, 0.2, 13.7], [1.86, 5.14, 13.9], [4.98, -0.0, 13.9], [1.86, 1.71, 13.9], [4.98, 3.43, 13.9], [4.08, 4.94, 14.1], [4.44, 1.91, 14.65], [0.29, 3.75, 14.69], [0.51, 6.53, 15.03], [1.97, 2.04, 15.64], [2.19, 4.81, 15.97], [4.28, 6.65, 16.02], [4.64, 3.63, 16.56], [3.74, 1.71, 16.76], [0.61, 3.43, 16.76], [3.74, 5.14, 16.76], [0.61, -0.0, 16.76], [5.96, 1.51, 16.96], [0.07, 5.34, 17.51], [2.17, 0.33, 17.56], [2.38, 3.1, 17.89], [3.85, 5.47, 18.5], [4.07, 1.39, 18.84], [6.16, 3.23, 18.88], [0.27, 0.2, 19.43], [5.62, 5.14, 19.63], [2.49, -0.0, 19.63], [5.62, 1.71, 19.63], [2.49, 3.43, 19.63], [1.59, 4.94, 19.83], [1.95, 1.91, 20.38], [4.04, 3.75, 20.42], [4.26, 6.53, 20.76], [5.72, 2.03, 21.38], [5.94, 4.8, 21.71], [1.78, 6.65, 21.75], [2.2, 3.63, 22.31], [1.24, 1.71, 22.47], [4.42, 3.44, 22.51], [1.26, 5.12, 22.46], [4.39, 0.04, 22.48], [3.49, 1.53, 22.72], [3.84, 5.42, 23.32], [5.9, 0.33, 23.33], [6.2, 3.09, 23.65], [1.33, 5.4, 24.19], [1.61, 1.21, 24.47], [3.86, 3.26, 24.63], [3.95, 0.37, 25.5], [3.06, 5.23, 25.32], [0.08, 6.85, 25.41], [2.99, 1.89, 25.28], [0.08, 3.4, 25.41], [5.41, 4.93, 25.74], [5.91, 1.9, 26.22], [1.86, 3.43, 25.93], [1.68, 6.2, 26.48], [2.09, 5.61, 50.53], [5.2, 2.42, 50.52], [6.18, 4.59, 50.0], [3.01, 3.42, 49.98], [5.76, 1.6, 48.59], [2.65, 6.41, 48.59], [1.82, 1.67, 48.51], [4.95, 6.34, 48.53], [2.76, 3.17, 46.65], [5.89, 4.84, 46.66], [5.17, 2.5, 46.69], [2.05, 5.52, 46.69], [2.14, 2.0, 44.44], [5.27, 6.01, 44.44], [5.94, 1.54, 44.44], [2.82, 6.47, 44.44], [5.82, 5.09, 42.54], [2.69, 2.91, 42.54], [1.88, 5.04, 42.54], [5.0, 2.97, 42.55], [2.82, 6.48, 40.64], [5.93, 1.53, 40.64], [5.27, 6.0, 40.65], [2.14, 2.01, 40.65], [2.14, 5.42, 38.4], [5.27, 2.58, 38.4], [5.94, 4.96, 38.4], [2.82, 3.04, 38.4], [5.82, 1.67, 36.51], [2.69, 6.33, 36.51], [1.88, 1.61, 36.5], [5.0, 6.39, 36.51], [2.82, 3.06, 34.61], [5.93, 4.95, 34.61], [5.27, 2.57, 34.61], [2.14, 5.43, 34.61], [2.14, 2.03, 32.36], [5.24, 6.03, 32.39], [5.93, 1.55, 32.33], [2.78, 6.49, 32.35], [5.76, 5.15, 30.46], [2.69, 2.92, 30.44], [1.82, 5.05, 30.49], [5.0, 3.01, 30.47], [2.67, 6.36, 28.57], [6.05, 1.58, 28.67], [5.17, 6.1, 28.61], [2.25, 2.0, 28.56]], "relaxed_positions_A": [[2.7, 5.78, 7.07], [2.47, 1.77, 7.51], [4.71, 3.28, 7.34], [5.19, 0.23, 7.69], [4.27, 5.14, 8.11], [1.33, 6.74, 8.18], [4.27, 1.76, 8.06], [1.38, 3.24, 8.26], [0.43, 4.76, 8.05], [0.53, 1.87, 8.92], [2.75, 3.93, 9.08], [3.03, 6.62, 9.34], [4.4, 2.03, 9.85], [4.7, 4.81, 10.22], [0.51, 6.57, 10.2], [0.87, 3.6, 10.83], [6.18, 1.69, 10.99], [3.12, 3.42, 11.06], [6.22, 5.1, 11.04], [3.1, 0.02, 11.07], [2.16, 1.51, 11.24], [2.57, 5.35, 11.79], [4.66, 0.34, 11.83], [4.88, 3.1, 12.16], [0.09, 5.47, 12.77], [0.31, 1.39, 13.11], [2.4, 3.23, 13.15], [2.76, 0.2, 13.7], [1.86, 5.14, 13.9], [4.98, 0.0, 13.9], [1.86, 1.71, 13.9], [4.98, 3.43, 13.9], [4.08, 4.94, 14.1], [4.44, 1.91, 14.65], [0.29, 3.75, 14.69], [0.51, 6.53, 15.03], [1.97, 2.04, 15.64], [2.19, 4.81, 15.97], [4.28, 6.65, 16.02], [4.64, 3.63, 16.56], [3.74, 1.71, 16.76], [0.61, 3.43, 16.76], [3.74, 5.14, 16.76], [0.61, 0.0, 16.76], [5.96, 1.51, 16.96], [0.07, 5.34, 17.51], [2.17, 0.33, 17.56], [2.38, 3.1, 17.89], [3.85, 5.47, 18.5], [4.07, 1.39, 18.84], [6.16, 3.23, 18.88], [0.27, 0.2, 19.43], [5.62, 5.14, 19.63], [2.49, 0.0, 19.63], [5.62, 1.71, 19.63], [2.49, 3.43, 19.63], [1.59, 4.94, 19.83], [1.95, 1.91, 20.38], [4.04, 3.75, 20.42], [4.26, 6.53, 20.76], [5.72, 2.03, 21.37], [5.93, 4.8, 21.7], [1.77, 6.65, 21.73], [2.18, 3.63, 22.31], [1.25, 1.72, 22.51], [4.39, 3.42, 22.53], [1.24, 5.13, 22.44], [4.38, 0.04, 22.48], [3.47, 1.53, 22.67], [3.84, 5.41, 23.29], [5.89, 0.35, 23.32], [6.17, 3.11, 23.64], [1.31, 5.45, 24.16], [1.62, 1.27, 24.52], [3.8, 3.22, 24.68], [3.96, 0.34, 25.46], [3.04, 5.22, 25.28], [0.05, 6.86, 25.39], [2.96, 1.89, 25.5], [0.04, 3.43, 25.41], [5.36, 4.95, 25.69], [5.86, 1.92, 26.2], [1.76, 3.54, 25.96], [1.67, 6.23, 26.44], [2.16, 5.31, 50.24], [5.27, 2.12, 50.23], [6.24, 4.29, 49.7], [3.08, 3.12, 49.69], [5.83, 1.3, 48.29], [2.71, 6.11, 48.3], [1.88, 1.37, 48.22], [5.01, 6.04, 48.23], [2.83, 2.87, 46.35], [5.95, 4.54, 46.36], [5.23, 2.2, 46.39], [2.11, 5.22, 46.4], [2.21, 1.7, 44.14], [5.34, 5.71, 44.14], [6.0, 1.24, 44.15], [2.88, 6.17, 44.14], [5.88, 4.79, 42.25], [2.76, 2.61, 42.25], [1.94, 4.74, 42.24], [5.06, 2.67, 42.25], [2.88, 6.18, 40.35], [5.99, 1.23, 40.35], [5.33, 5.7, 40.35], [2.2, 1.71, 40.35], [2.21, 5.12, 38.1], [5.34, 2.28, 38.11], [6.0, 4.66, 38.11], [2.88, 2.74, 38.1], [5.88, 1.37, 36.21], [2.76, 6.03, 36.21], [1.94, 1.31, 36.21], [5.06, 6.09, 36.21], [2.88, 2.76, 34.31], [5.99, 4.65, 34.31], [5.33, 2.27, 34.32], [2.2, 5.13, 34.31], [2.43, 1.75, 31.88], [5.53, 5.95, 32.19], [6.22, 1.5, 32.05], [3.05, 6.2, 32.18], [5.97, 5.06, 30.26], [2.96, 2.79, 30.03], [2.04, 4.86, 30.27], [5.24, 2.93, 30.21], [2.92, 6.04, 28.32], [6.38, 1.58, 28.48], [5.38, 6.1, 28.48], [2.61, 1.72, 28.13]], "largest_force_eV_per_A": 0.079}, "run_times": ["structure search with the learned potential PET-MAD and D3 (132 atoms): 729 s on 16 vCPUs (AMD EPYC).", "r²SCAN+rVV10 potentials and edges of a bulk crystal in our DFT code, 2 runs (12 atoms): 6 to 7 s each on 16 vCPUs (AMD EPYC).", "HSE06 band edges of a bulk crystal in our DFT code, 2 runs (12 atoms): 11 to 14 s each on 16 vCPUs (AMD EPYC).", "r²SCAN+rVV10 relaxation of a slab in our DFT code, 3 runs (48 to 132 atoms): 93 to 2,215 s each on 16 vCPUs (AMD EPYC, Intel Xeon).", "r²SCAN+rVV10 single point of a slab in our DFT code, 3 runs (48 to 132 atoms): 49 to 252 s each on 16 vCPUs (AMD EPYC, Intel Xeon)."]}